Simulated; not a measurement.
{"formula": "Gd3BiRh4O14", "space_group": "R-3m", "property": "orbital make-up of the electronic states", "method": {"name": "r²SCAN, with Löwdin's projections of the states", "program": "our DFT code", "known_error": "In our tests on 61 crystals, our DFT code and VASP agreed within 0.05 eV on a centre and 1 point on a share nine times in ten, but another choice of orbitals often changes a share by 10 to 60% of itself, and typically moves a centre by 0.1 eV, or by 0.3 for an early metal's d and 0.7 for a metal's p."}, "notes": ["Our DFT code projects the states on free atoms' orbitals, made orthogonal by Löwdin's method, and our own script averages over energy, so counts and shares are approximate.", "A shell's centre is the mean energy of the middle 80% of its filled states, over all its element's atoms, and its marks are the means around their 10% and 90% points. Its count includes its share of the bonds, so a formally empty shell has one too.", "What a shell has below the lowest energy that is counted, as in the 2s bands of N, O and F, is left out, so its count can be short.", "r²SCAN puts Gd's filled 4f states about 3 eV too high, and its empty ones too low.", "Energies are from the Fermi level, and states are counted down to −12 eV, or −17 for Bi 6s. A shell may have gaps between its marks, so its centre is a mean and needn't be a level. Weight in a distant band can pull a mark far out, and the centre too.", "Densities of states are of both spins, and are converged to about 5%, except beside narrow peaks and in dips. Those at the Fermi level are averaged over about 0.1 eV, so beside a steep edge they take in its tail.", "The rest of the states lies in shells that aren't named, such as most elements' outer s, or in no orbital, as between the atoms. Most metals' empty p shells aren't projected on, so their neighbours' counts and shares take in part of that weight.", "The d shell of Gd is wide enough to take in part of the neighbours' states, so its weight in the filled states and at the Fermi level can be too high.", "These states are calculated without spin–orbit coupling, which would split Bi 6p and Gd 4f.", "The remaining notes are on the crystal's structure and ground state.", "Without a U, r²SCAN can turn an insulating oxide or halide with moments into a metal.", "The magnetic orders were compared without spin–orbit coupling, which is strong on Rh, and can change which is lowest.", "r²SCAN can give a metal moments that are too large, or that the real one lacks, and can choose the wrong order."], "caution": "The crystal's structure or ground state is in some doubt; see the notes after the results.", "values": {"filled_shells": {"Gd 5d": {"electrons_per_atom": 1.1, "centre_eV": -4.26, "lower_mark_eV": -6.3, "upper_mark_eV": -1.7}, "Gd 4f": {"electrons_per_atom": 7.1, "centre_eV": -3.49, "lower_mark_eV": -4.0, "upper_mark_eV": -2.9}, "Bi 6s": {"electrons_per_atom": 1.7, "centre_eV": -9.06, "lower_mark_eV": -10.6, "upper_mark_eV": -1.9}, "Bi 6p": {"electrons_per_atom": 1.2, "centre_eV": -4.9, "lower_mark_eV": -6.7, "upper_mark_eV": -1.2}, "Rh 4d": {"electrons_per_atom": 7.0, "centre_eV": -3.06, "lower_mark_eV": -6.5, "upper_mark_eV": -0.5}, "O 2p": {"electrons_per_atom": 4.8, "centre_eV": -3.82, "lower_mark_eV": -6.3, "upper_mark_eV": -1.4}}, "states_at_the_fermi_level_per_eV_per_atom": 0.2, "mean_states_per_eV_per_atom_in_ranges_from_the_fermi_level": {"−1.5 to 0 eV": 0.6, "−0.3 to 0 eV": 0.3, "0 to 0.3 eV": 0.28, "0 to 1.5 eV": 0.12}, "shares_at_the_fermi_level_percent": {"Rh 4d": 49, "O 2p": 41, "Bi 6s": 5, "Gd 5d": 2, "the rest": 2}, "states_at_the_fermi_level_per_eV_per_atom_of_its_element": {"Gd 5d": 0.031, "Gd 4f": 0.007, "Bi 6s": 0.21, "Bi 6p": 0.02, "Rh 4d": 0.55, "O 2p": 0.13}}, "structure": {"cell": {"a": 7.193, "c": 17.79}, "sites": [["Gd", "9d", 0.5, 0, 0.5], ["Bi", "3a", 0, 0, 0], ["Rh", "3b", 0, 0, 0.5], ["Rh", "9e", 0.5, 0, 0], ["O", "6c", 0, 0, 0.1247], ["O", "18h", 0.1388, 0.8612, 0.6947], ["O", "18h", 0.1396, 0.8604, 0.4446]], "relaxed_in": "r²SCAN", "starting_structure": "a guess, made by putting other elements into another crystal's structure, and relaxing or resizing it with learned potentials"}, "ground_state": {"method": "r²SCAN", "program": "our DFT code", "energy_above_hull_meV_per_atom": 0, "magnetic_order": "ferromagnetic", "kind_of_order_is_decided_in_this_method": false}, "notes_on_the_results": {"notes": ["Within 1.5 eV of the Fermi level the density of states, per eV and atom and averaged over about 0.1 eV, is highest (0.86) at −1.00 eV. It stays above half of that from −1.28 to −0.23 eV. Within 1.5 eV of the Fermi level it is lowest (0.000) at +1.30 eV.", "The remaining notes are on the crystal's structure and ground state.", "The magnetic order is undecided, since the lowest states are too close to rank with confidence."]}, "run_times": {"this_property": ["Our DFT code, r²SCAN single point with density of states (22 atoms, 6×6×6 k-mesh, 11×11×11 k-mesh for the density of states, spin-polarised): 2.4 min on 16 vCPUs (Intel Xeon)."]}}